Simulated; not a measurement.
{"series": "Adsorption of the compounds MF6 on amorphous Al₂O₃ with 7.2 OH per nm²", "what_changes": "the central atom M", "about": "These values are gathered from the members' own records, and the series may have further members that aren't given here. A pair of members is compared in the methods that have both. The methods disagree on it if two put it in opposite orders, each by more than any stated margin, and it's otherwise too close to tell if one is within that margin. Signs are counted likewise. A percentage is null where the mean size is within the margin. Agreement between methods doesn't show that they're right.", "quantities": [{"quantity": "adsorption energy, in eV", "methods_and_checks": ["Plane-wave PAW DFT, with one adsorbate in a periodic slab's cell. A learned potential proposed the poses, r²SCAN+rVV10 relaxed the best, and the other functionals took its lowest structure, which they relaxed again on metals and left as it was elsewhere, so another form may be lower in them. Each value is for the lowest structure found in which the adsorbate stays whole, counted from the clean slab and the free adsorbate, and is negative for binding. A member that reacted in every start, or in effect in its lowest structure, is missing. Reactions weren't searched for and no barrier was calculated, so a member with no remark on a lower product may be only metastable too. Members can also differ in their cell, as each one's coverage shows, and unlike surfaces in their slab's thickness and in how fully they're ended."], "members": [{"member": "SF6", "note": "0.9 per nm²; no bond to the surface, with 1 O–H bond of the slab opened, reaching below the outermost atoms; counted from a metastable form of the clean slab; its class is unchecked against measurements", "r²SCAN+rVV10": -0.42, "rev-vdW-DF2": -0.28, "RPBE-D3": -0.31, "HSE06-D3": -0.39, "ωB97M-V": -0.42}, {"member": "MoF6", "note": "0.9 per nm²; Mo bonded to the surface's O at 1.75 Å, hydrogen-bonded, with 2 Al–O and 3 O–H bonds of the slab opened, reaching below the outermost atoms; counted from another form of the clean slab, 0.15 eV below its first in r²SCAN+rVV10; counted from a metastable form of the clean slab; its class is unchecked against measurements; its own record has a doubt. ", "r²SCAN+rVV10": -1.96, "rev-vdW-DF2": -1.37, "RPBE-D3": -0.96, "HSE06-D3": -1.92, "ωB97M-V": -1.99}, {"member": "WF6", "note": "0.9 per nm²; W bonded to the surface's O at 1.77 Å, hydrogen-bonded, with 1 Al–O and 2 O–H bonds of the slab opened, reaching below the outermost atoms; counted from a metastable form of the clean slab; its class is unchecked against measurements", "r²SCAN+rVV10": -1.97, "rev-vdW-DF2": -1.42, "RPBE-D3": -1.11, "HSE06-D3": -1.86, "ωB97M-V": -2.02}], "agreement": {"margin": 0.05, "all methods": {"on_each_member's_sign": {"agree": 3, "disagree": 0}, "on_each_pair's_order": {"agree": 2, "disagree": 1}}, "rev-vdW-DF2 against r²SCAN+rVV10": {"on_each_member's_sign": {"agree": 3, "disagree": 0}, "on_each_pair's_order": {"agree": 2, "disagree": 0, "too_close_to_tell": 1}, "mean_difference": 0.427, "mean_absolute_difference_as_percent_of_the_mean_size": 29.4, "mean_absolute_difference_in_changes_between_members_as_percent_of_their_mean_size": 29.0}, "RPBE-D3 against r²SCAN+rVV10": {"on_each_member's_sign": {"agree": 3, "disagree": 0}, "on_each_pair's_order": {"agree": 2, "disagree": 0, "too_close_to_tell": 1}, "mean_difference": 0.657, "mean_absolute_difference_as_percent_of_the_mean_size": 45.3, "mean_absolute_difference_in_changes_between_members_as_percent_of_their_mean_size": 57.4}, "HSE06-D3 against r²SCAN+rVV10": {"on_each_member's_sign": {"agree": 3, "disagree": 0}, "on_each_pair's_order": {"agree": 2, "disagree": 0, "too_close_to_tell": 1}, "mean_difference": 0.06, "mean_absolute_difference_as_percent_of_the_mean_size": 4.1, "mean_absolute_difference_in_changes_between_members_as_percent_of_their_mean_size": 5.2}, "ωB97M-V against r²SCAN+rVV10": {"on_each_member's_sign": {"agree": 3, "disagree": 0}, "on_each_pair's_order": {"agree": 2, "disagree": 0, "too_close_to_tell": 1}, "mean_difference": -0.0267, "mean_absolute_difference_as_percent_of_the_mean_size": 1.8, "mean_absolute_difference_in_changes_between_members_as_percent_of_their_mean_size": 3.2}}}]}